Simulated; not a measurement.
{"series": "The clean faces of IrSi in Pnma (62)", "what_changes": "the face and its ending", "about": "These values are gathered from the members' own records, and the series may have further members that aren't given here. A pair of members is compared in the methods that have both. The methods disagree on it if two put it in opposite orders, each by more than any stated margin, and it's otherwise too close to tell if one is within that margin. Signs are counted likewise. A percentage is null where the mean size is within the margin. Agreement between methods doesn't show that they're right.", "quantities": [{"quantity": "the surface energy, in J/m²", "methods_and_checks": ["Plane-wave PAW DFT, with no Hubbard U or spin–orbit coupling. rev-vdW-DF2 made the structures, and the other functionals are single points on those. Each energy had a search for lower electronic states, and is extrapolated to no smearing. optB88-vdW is close kin to rev-vdW-DF2, so their agreement shows little, and RPBE has no dispersion, which leaves layered and molecular crystals strained or unbound. Each slab is at least 12 Å thick, with the same ending on both sides and its middle held, and was shaken and relaxed in the face's smallest cell, so no larger reconstruction was searched. optB88-vdW and RPBE have spin on a slab only where rev-vdW-DF2 found a moment. Only up to nine faces with the smallest cells were tried, and none whose two sides can't be alike. Surface energies are at the middle of the range of chemical potentials, whose limits are where the film lies beside its neighbours among the solids that were calculated, by each functional's static energies. The indices are those of a cell with sides of 5.556, 3.295 and 6.265 Å. These surface energies and work functions haven't been checked against measurements."], "members": [{"member": "(011), ending 2, whose outer planes as cut, with their depths in Å, are Si2 0.0; Ir2 0.8; Ir2 1.1; Si2 1.8", "rev-vdW-DF2": 1.8, "r²SCAN+rVV10": 2.01, "optB88-vdW": 1.67, "RPBE": 1.38}, {"member": "(111), ending 1, whose outer planes as cut, with their depths in Å, are Si 0.0; Ir 0.2; Si2 0.3; Ir 0.5", "rev-vdW-DF2": 1.84, "r²SCAN+rVV10": 2.06, "optB88-vdW": 1.73, "RPBE": 1.49}, {"member": "(110), ending 2, whose outer planes as cut, with their depths in Å, are Si 0.0; Si 0.4; Ir2 0.9; Si 1.4", "rev-vdW-DF2": 1.99, "r²SCAN+rVV10": 2.24, "optB88-vdW": 1.88, "RPBE": 1.64}, {"member": "(010), whose outer planes as cut, with their depths in Å, are Ir2Si2 0.0; Ir2Si2 1.6; Ir2Si2 3.3; Ir2Si2 4.9", "rev-vdW-DF2": 2.13, "r²SCAN+rVV10": 2.37, "optB88-vdW": 1.98, "RPBE": 1.7}, {"member": "(111), ending 5, whose outer planes as cut, with their depths in Å, are Ir 0.0; Si 0.8; Ir 1.1; Si2 1.2", "rev-vdW-DF2": 2.13, "r²SCAN+rVV10": 2.35, "optB88-vdW": 1.99, "RPBE": 1.7}, {"member": "(101), ending 6, whose outer planes as cut, with their depths in Å, are Si 0.0; Si 0.5; Ir2 0.7; Ir 2.4", "rev-vdW-DF2": 2.2, "r²SCAN+rVV10": 2.52, "optB88-vdW": 2.05, "RPBE": 1.81}, {"member": "(110), ending 3, whose outer planes as cut, with their depths in Å, are Si 0.0; Ir2 0.5; Si 1.0; Si 1.4", "rev-vdW-DF2": 2.28, "r²SCAN+rVV10": 2.54, "optB88-vdW": 2.14, "RPBE": 1.86}, {"member": "(102), ending 1, whose outer planes as cut, with their depths in Å, are Si 0.0; Ir 0.3; Si 0.4; Si 0.7", "rev-vdW-DF2": 2.31, "r²SCAN+rVV10": 2.62, "optB88-vdW": 2.18, "RPBE": 1.98}, {"member": "(111), ending 2, whose outer planes as cut, with their depths in Å, are Ir 0.0; Si2 0.1; Ir 0.2; Si 0.5", "rev-vdW-DF2": 2.33, "r²SCAN+rVV10": 2.61, "optB88-vdW": 2.16, "RPBE": 1.9}, {"member": "(001), ending 4, whose outer planes as cut, with their depths in Å, are Si 0.0; Ir 0.9; Ir 1.4; Si 2.3", "rev-vdW-DF2": 2.35, "r²SCAN+rVV10": 2.65, "optB88-vdW": 2.21, "RPBE": 1.97}, {"member": "(011), ending 1, whose outer planes as cut, with their depths in Å, are Si2 0.0; Si2 1.1; Ir2 1.9; Ir2 2.1", "rev-vdW-DF2": 2.36, "r²SCAN+rVV10": 2.73, "optB88-vdW": 2.25, "RPBE": 2.05}, {"member": "(111), ending 4, whose outer planes as cut, with their depths in Å, are Ir 0.0; Ir 0.2; Si 1.1; Ir 1.3", "rev-vdW-DF2": 2.39, "r²SCAN+rVV10": 2.64, "optB88-vdW": 2.22, "RPBE": 1.91}, {"member": "(100), ending 1, whose outer planes as cut, with their depths in Å, are Si 0.0; Si 0.7; Ir2 1.8; Si 2.8", "rev-vdW-DF2": 2.41, "r²SCAN+rVV10": 2.75, "optB88-vdW": 2.3, "RPBE": 2.16}, {"member": "(111), ending 3, whose outer planes as cut, with their depths in Å, are Si 0.0; Ir 0.8; Ir 1.1; Si 1.9", "note": "Its atoms moved far, so it's no longer the ending that was cut.", "rev-vdW-DF2": 2.41, "r²SCAN+rVV10": 2.69, "optB88-vdW": 2.25, "RPBE": 1.95}, {"member": "(101), ending 3, whose outer planes as cut, with their depths in Å, are Ir2 0.0; Si 0.2; Si 0.7; Si 1.7", "rev-vdW-DF2": 2.42, "r²SCAN+rVV10": 2.72, "optB88-vdW": 2.26, "RPBE": 1.98}, {"member": "(102), ending 6, whose outer planes as cut, with their depths in Å, are Ir 0.0; Si 0.6; Ir 0.9; Si 1.0", "rev-vdW-DF2": 2.42, "r²SCAN+rVV10": 2.72, "optB88-vdW": 2.27, "RPBE": 2.02}, {"member": "(001), ending 3, whose outer planes as cut, with their depths in Å, are Si 0.0; Si 0.8; Ir 1.7; Ir 2.3", "rev-vdW-DF2": 2.46, "r²SCAN+rVV10": 2.82, "optB88-vdW": 2.37, "RPBE": 2.17}, {"member": "(101), ending 5, whose outer planes as cut, with their depths in Å, are Si 0.0; Si 1.0; Si 1.5; Ir2 1.7", "rev-vdW-DF2": 2.46, "r²SCAN+rVV10": 2.83, "optB88-vdW": 2.32, "RPBE": 2.14}, {"member": "(201), ending 5, whose outer planes as cut, with their depths in Å, are IrSi 0.0; IrSi 1.0; Ir 1.2; Si 1.6", "rev-vdW-DF2": 2.49, "r²SCAN+rVV10": 2.81, "optB88-vdW": 2.33, "RPBE": 2.08}, {"member": "(201), ending 1, whose outer planes as cut, with their depths in Å, are Ir 0.0; Si 0.4; Si 0.7; Ir 1.1", "rev-vdW-DF2": 2.54, "r²SCAN+rVV10": 2.86, "optB88-vdW": 2.38, "RPBE": 2.12}, {"member": "(102), ending 5, whose outer planes as cut, with their depths in Å, are Ir 0.0; Ir 0.5; Si 1.1; Ir 1.4", "rev-vdW-DF2": 2.55, "r²SCAN+rVV10": 2.84, "optB88-vdW": 2.37, "RPBE": 2.07}, {"member": "(201), ending 2, whose outer planes as cut, with their depths in Å, are Si 0.0; Si 0.4; Ir 0.7; IrSi 0.9", "rev-vdW-DF2": 2.55, "r²SCAN+rVV10": 2.91, "optB88-vdW": 2.4, "RPBE": 2.2}, {"member": "(201), ending 6, whose outer planes as cut, with their depths in Å, are IrSi 0.0; Ir 0.2; Si 0.6; Si 0.9", "rev-vdW-DF2": 2.55, "r²SCAN+rVV10": 2.85, "optB88-vdW": 2.38, "RPBE": 2.12}, {"member": "(110), ending 1, whose outer planes as cut, with their depths in Å, are Ir2 0.0; Si 0.5; Si 0.9; Ir2 1.4", "rev-vdW-DF2": 2.56, "r²SCAN+rVV10": 2.79, "optB88-vdW": 2.39, "RPBE": 2.07}, {"member": "(102), ending 2, whose outer planes as cut, with their depths in Å, are Ir 0.0; Si 0.1; Si 0.4; Ir 0.5", "rev-vdW-DF2": 2.58, "r²SCAN+rVV10": 2.9, "optB88-vdW": 2.4, "RPBE": 2.17}, {"member": "(201), ending 3, whose outer planes as cut, with their depths in Å, are Si 0.0; Ir 0.4; IrSi 0.6; IrSi 1.6", "rev-vdW-DF2": 2.63, "r²SCAN+rVV10": 2.96, "optB88-vdW": 2.47, "RPBE": 2.2}, {"member": "(011), ending 4, whose outer planes as cut, with their depths in Å, are Ir2 0.0; Si2 0.8; Si2 1.9; Ir2 2.7", "rev-vdW-DF2": 2.68, "r²SCAN+rVV10": 2.98, "optB88-vdW": 2.49, "RPBE": 2.22}, {"member": "(100), ending 2, whose outer planes as cut, with their depths in Å, are Si 0.0; Ir2 1.0; Si 2.0; Si 2.8", "rev-vdW-DF2": 2.72, "r²SCAN+rVV10": 3.04, "optB88-vdW": 2.56, "RPBE": 2.28}, {"member": "(102), ending 4, whose outer planes as cut, with their depths in Å, are Si 0.0; Ir 0.6; Ir 1.1; Si 1.7", "rev-vdW-DF2": 2.87, "r²SCAN+rVV10": 3.21, "optB88-vdW": 2.71, "RPBE": 2.44}, {"member": "(102), ending 3, whose outer planes as cut, with their depths in Å, are Si 0.0; Ir 0.1; Si 0.4; Ir 1.0", "rev-vdW-DF2": 2.89, "r²SCAN+rVV10": 3.26, "optB88-vdW": 2.71, "RPBE": 2.47}, {"member": "(201), ending 4, whose outer planes as cut, with their depths in Å, are Ir 0.0; IrSi 0.2; IrSi 1.2; Ir 1.5", "rev-vdW-DF2": 2.89, "r²SCAN+rVV10": 3.24, "optB88-vdW": 2.69, "RPBE": 2.4}, {"member": "(001), ending 2, whose outer planes as cut, with their depths in Å, are Ir 0.0; Si 0.9; Si 1.7; Ir 2.6", "rev-vdW-DF2": 2.91, "r²SCAN+rVV10": 3.24, "optB88-vdW": 2.72, "RPBE": 2.47}, {"member": "(001), ending 1, whose outer planes as cut, with their depths in Å, are Ir 0.0; Ir 0.6; Si 1.4; Si 2.3", "rev-vdW-DF2": 3.0, "r²SCAN+rVV10": 3.3, "optB88-vdW": 2.75, "RPBE": 2.44}, {"member": "(101), ending 4, whose outer planes as cut, with their depths in Å, are Si 0.0; Si 0.5; Si 1.5; Si 2.1", "note": "Its atoms moved far, so it's no longer the ending that was cut.", "rev-vdW-DF2": 3.0, "r²SCAN+rVV10": 3.41, "optB88-vdW": 2.92, "RPBE": 2.73}, {"member": "(011), ending 3, whose outer planes as cut, with their depths in Å, are Ir2 0.0; Ir2 0.3; Si2 1.1; Si2 2.1", "rev-vdW-DF2": 3.02, "r²SCAN+rVV10": 3.33, "optB88-vdW": 2.76, "RPBE": 2.46}, {"member": "(101), ending 1, whose outer planes as cut, with their depths in Å, are Si 0.0; Ir2 0.2; Ir2 1.9; Si 2.1", "rev-vdW-DF2": 3.03, "r²SCAN+rVV10": 3.36, "optB88-vdW": 2.82, "RPBE": 2.51}, {"member": "(100), ending 3, whose outer planes as cut, with their depths in Å, are Ir2 0.0; Si 1.0; Si 1.8; Ir2 2.8", "rev-vdW-DF2": 3.26, "r²SCAN+rVV10": 3.63, "optB88-vdW": 3.0, "RPBE": 2.7}, {"member": "(101), ending 2, whose outer planes as cut, with their depths in Å, are Ir2 0.0; Ir2 1.7; Si 1.9; Si 2.5", "rev-vdW-DF2": 4.26, "r²SCAN+rVV10": 4.62, "optB88-vdW": 3.98, "RPBE": 3.63}], "agreement": {"margin": 0.03, "all methods": {"on_each_member's_sign": {"agree": 38, "disagree": 0}, "on_each_pair's_order": {"agree": 606, "disagree": 15, "too_close_to_tell": 82}}, "r²SCAN+rVV10 against rev-vdW-DF2": {"on_each_member's_sign": {"agree": 38, "disagree": 0}, "on_each_pair's_order": {"agree": 638, "disagree": 2, "too_close_to_tell": 63}, "mean_difference": 0.309, "mean_absolute_difference_as_percent_of_the_mean_size": 12.0, "mean_absolute_difference_in_changes_between_members_as_percent_of_their_mean_size": 12.2}, "optB88-vdW against rev-vdW-DF2": {"on_each_member's_sign": {"agree": 38, "disagree": 0}, "on_each_pair's_order": {"agree": 640, "disagree": 0, "too_close_to_tell": 63}, "mean_difference": -0.163, "mean_absolute_difference_as_percent_of_the_mean_size": 6.4, "mean_absolute_difference_in_changes_between_members_as_percent_of_their_mean_size": 10.8}, "RPBE against rev-vdW-DF2": {"on_each_member's_sign": {"agree": 38, "disagree": 0}, "on_each_pair's_order": {"agree": 610, "disagree": 15, "too_close_to_tell": 78}, "mean_difference": -0.423, "mean_absolute_difference_as_percent_of_the_mean_size": 16.5, "mean_absolute_difference_in_changes_between_members_as_percent_of_their_mean_size": 20.3}}}]}